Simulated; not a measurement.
{"series": "Adsorption of Ta(NtBu)(NEt2)3 on the bare nonpolar faces of hexagonal semiconductors", "what_changes": "the compound", "about": "These values are gathered from the members' own records, and the series may have further members that aren't given here. A pair of members is compared in the methods that have both. The methods disagree on it if two put it in opposite orders, each by more than any stated margin, and it's otherwise too close to tell if one is within that margin. Signs are counted likewise. A percentage is null where the mean size is within the margin. Agreement between methods doesn't show that they're right.", "quantities": [{"quantity": "adsorption energy, in eV", "methods_and_checks": ["Plane-wave PAW DFT, with one adsorbate in a periodic slab's cell. A learned potential proposed the poses, r²SCAN+rVV10 relaxed the best, and the other functionals took its lowest structure, which they relaxed again on metals and left as it was elsewhere, so another form may be lower in them. Each value is for the lowest structure found in which the adsorbate stays whole, counted from the clean slab and the free adsorbate, and is negative for binding. A member that reacted in every start, or in effect in its lowest structure, is missing. Reactions weren't searched for and no barrier was calculated, so a member with no remark on a lower product may be only metastable too. Members can also differ in their cell, as each one's coverage shows, and unlike surfaces in their slab's thickness and in how fully they're ended."], "members": [{"member": "bare AlN(10-10)", "note": "0.6 per nm²; Ta bonded to the surface's N at 2.12 Å, with 1 Ta–N bond much stretched; its class is unchecked against measurements; its own record has a doubt", "r²SCAN+rVV10": -4.6, "rev-vdW-DF2": -4.08, "RPBE-D3": -4.33, "HSE06-D3": -5.16, "ωB97M-V": -5.02}, {"member": "bare GaN(10-10)", "note": "0.6 per nm²; Ta bonded to the surface's N at 2.16 Å, with 1 Ta–N bond much stretched; its class is unchecked against measurements; its own record has a doubt", "r²SCAN+rVV10": -3.69, "rev-vdW-DF2": -3.02, "RPBE-D3": -3.15, "HSE06-D3": -4.03, "ωB97M-V": -4.06}, {"member": "bare wurtzite ZnO(10-10)", "note": "0.5 per nm²; Ta bonded to the surface's O at 2.11 Å; its class is unchecked against measurements", "r²SCAN+rVV10": -3.17, "rev-vdW-DF2": -2.46, "RPBE-D3": -3.09, "HSE06-D3": -3.17, "ωB97M-V": -3.35}], "agreement": {"margin": 0.05, "all methods": {"on_each_member's_sign": {"agree": 3, "disagree": 0}, "on_each_pair's_order": {"agree": 3, "disagree": 0}}, "rev-vdW-DF2 against r²SCAN+rVV10": {"on_each_member's_sign": {"agree": 3, "disagree": 0}, "on_each_pair's_order": {"agree": 3, "disagree": 0}, "mean_difference": 0.633, "mean_absolute_difference_as_percent_of_the_mean_size": 16.6, "mean_absolute_difference_in_changes_between_members_as_percent_of_their_mean_size": 13.3}, "RPBE-D3 against r²SCAN+rVV10": {"on_each_member's_sign": {"agree": 3, "disagree": 0}, "on_each_pair's_order": {"agree": 3, "disagree": 0}, "mean_difference": 0.297, "mean_absolute_difference_as_percent_of_the_mean_size": 7.8, "mean_absolute_difference_in_changes_between_members_as_percent_of_their_mean_size": 32.2}, "HSE06-D3 against r²SCAN+rVV10": {"on_each_member's_sign": {"agree": 3, "disagree": 0}, "on_each_pair's_order": {"agree": 3, "disagree": 0}, "mean_difference": -0.3, "mean_absolute_difference_as_percent_of_the_mean_size": 7.9, "mean_absolute_difference_in_changes_between_members_as_percent_of_their_mean_size": 39.2}, "ωB97M-V against r²SCAN+rVV10": {"on_each_member's_sign": {"agree": 3, "disagree": 0}, "on_each_pair's_order": {"agree": 3, "disagree": 0}, "mean_difference": -0.323, "mean_absolute_difference_as_percent_of_the_mean_size": 8.5, "mean_absolute_difference_in_changes_between_members_as_percent_of_their_mean_size": 16.8}}}]}